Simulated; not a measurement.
{"subject": "Diffusion of the Ti interstitial along the coincidence interface of C54 TiSi2(001) with Ru(0001)", "series": ["Interstitials diffusing along the coincidence interface of C54 TiSi2(001) with Ru(0001), in which the moving element changes", "Diffusion of the Ti interstitial along interfaces of TiSi2 (C54), in which the liner or cap changes"], "method": "Plane-wave PAW r²SCAN, at a cutoff of 450 eV, with no spin–orbit coupling, zero-point energy, tunnelling or entropy. The periodic cell has 132 sites and one defect, 9.5 Å from its images. Its size is fixed, as are the atoms at its second interface, 14.9 Å away through the TiSi2 and 8.3 Å on the other side. The perfect crystal's cell has 96 sites, and meshes that are about as dense. The perfect crystal's lowest form was also relaxed in r²SCAN in a cell of 384 sites. That changes its lowest energy by -0.21 eV in r²SCAN, and the segregation energies count from there. PBEsol and RPBE take r²SCAN's change. The perfect crystal's barriers are still the smaller cell's. A learned potential proposed the defect's forms and the hops between them, some of several atoms at once, from 4.5 Å into the TiSi2, where heights are negative, to 1.0 Å beyond the interface. An optimiser of ours then relaxed on r²SCAN's forces the forms that might be lowest, and the forms and saddles of the lowest routes, aiming at 0.03 eV/Å, on 6 k-points and with a Gaussian smearing of 0.25 eV. Those runs had no spin. Hops in which atoms pass from site to site in a ring round the cell, or that take an antisite about half its width from the rest of the defect, were left out. Each relaxed hop was traced from end to end, in steps that move no atom by more than about 1 Å, so a short one may have no points but its ends and its top. No frequencies were calculated. Each energy is a single point on 31 k-points, with a search for lower electronic states, extrapolated from a smearing of 0.15 eV. There the program solves a few k-points and interpolates to the rest, and the search's trials take a coarser mesh. The other methods are such single points on r²SCAN's deciding structures, on 31 k-points, scaled to their own volume of TiSi2: PBEsol (360 eV, lengths × 0.996) and RPBE (360 eV, lengths × 1.0114). Lengths, charges and moments are r²SCAN's. A route is a chain of hops that carries the defect on without end, at least partly along the named direction, and its migration barrier is its highest point over that defect's lowest form. Forms with Ti on the other element's site, beside an extra atom of that, were sought too, and a barrier counts from one if it's lowest. Hops to them weren't sought systematically, though any that turned up count, and that atom wasn't followed away. The clean interface has the crystal's composition, and a strongly bound defect may mean that a real one doesn't. Each migration barrier counts from the lowest state in its own cell, so where the interface binds the mover it can have a higher one than the crystal and still carry more.", "known_errors": "In random cases without a gap, a second search, twice as hard and on another potential, changed the easiest direction's value by 0.03 eV on average (2% of the mean value), and by over 0.1 eV in 4 of 32, and the other direction's by 0.02 eV on average (1% of the mean value), and by over 0.1 eV in 3 of 32. In tests, mostly of metals' grain boundaries, a new search in a cell of about twice the area changed the easiest direction's value by 0.15 eV on average (8% of the mean value), and by over 0.1 eV in 7 of 12, and the other direction's by 0.13 eV on average (6% of the mean value), and by over 0.1 eV in 3 of 11. One ordered boundary or interface at 0 K isn't a real one, which is more disordered and has many routes. ", "lab_check": "This sort missed its lab check, of activation energies along wires' interfaces. Differences between liners or caps were off by 0.39 eV, or 128% of their measured size. Real liners and caps are often amorphous, and ours are crystals.", "clean_interface": {"method": "r²SCAN", "surface_cells_of_wire_and_partner": [1, 3], "angle_between_their_shortest_lattice_vectors_deg": 29.9, "wire_strain_percent": 0, "partner_principal_strains_percent": [2.0, 1.4], "wire_thickness_A": 14.9, "partner_thickness_A": 8.4, "wire_atoms_in_a_full_layer": 12, "wire_atoms_added_at_the_interface": 0, "wires_outer_layers": [{"atoms": 12, "spacing_from_the_partners_first_layer_A": 1.99}], "pairs_across_the_interface": {"Si-Ru": {"shortest_A": 2.45, "within_3.08_A": {"pairs_per_nm2": 30.5, "mean_A": 2.51}}, "Ti-Ru": {"shortest_A": 2.61, "within_3.67_A": {"pairs_per_nm2": 15.3, "mean_A": 2.63}}}, "work_of_separation_J_m2": 4.92, "work_of_parting_one_layer_within_the_wire_J_m2": 3.43, "found_by": "learned potentials' searches over translations and the number of the wire's formula units, with the lowest forms relaxed in r²SCAN. The orientation and termination were chosen, and the interface was kept sharp."}, "doubts": ["Some of these results are doubtful; see the notes after them."], "in_the_perfect_crystal": [{"defect": "the Ti interstitial", "searched": {"PET-MAD": {"starts": 174, "forms": 8, "paths": 552}, "r²SCAN": {"forms": 6, "paths": 5, "further_tops_looked_at": 14}}, "forms": [{"form": "A", "atoms_between_sites": ["Si", "Si", "Ti"], "Ti_atom_farthest_off_a_site": {"neighbours_A": {"Si": [2.4, 2.4, 2.67, 2.67, 2.69, 2.69], "Ti": [2.5, 2.51]}, "next_atom_beyond_those_A": 3.35, "Voronoi_volume_A3": 14.2, "from_the_nearest_Ti_site_A": 2.32, "Bader_charge_e": 0.91}, "host_atoms_well_off_their_sites": 3, "over_the_lowest_form_eV": {"r²SCAN": 0.0}}, {"form": "B", "antisites": ["Ti on Si"], "atoms_between_sites": ["Si", "Si"], "Ti_atom_farthest_off_a_site": {"neighbours_A": {"Si": [2.36, 2.42, 2.47, 2.73, 2.76, 2.79, 2.93], "Ti": [2.45, 2.76, 2.81, 2.83]}, "next_atom_beyond_those_A": 3.5, "Voronoi_volume_A3": 13.5, "from_the_nearest_Ti_site_A": 2.3, "Bader_charge_e": 0.97}, "host_atoms_well_off_their_sites": 3, "over_the_lowest_form_eV": {"r²SCAN": 0.46}}, {"form": "C", "antisites": ["Ti on Si"], "atoms_between_sites": ["Si", "Si"], "Ti_atom_farthest_off_a_site": {"neighbours_A": {"Si": [2.56, 2.58, 2.66, 2.67, 2.75, 2.91, 3.05, 3.14, 3.26], "Ti": [2.57, 2.65, 2.67, 2.89, 2.89]}, "next_atom_beyond_those_A": 4.04, "Voronoi_volume_A3": 14.2, "from_the_nearest_Ti_site_A": 2.44}, "host_atoms_well_off_their_sites": 3, "over_the_lowest_form_eV": {"r²SCAN": 0.47}}, {"form": "D", "antisites": ["Ti on Si"], "atoms_between_sites": ["Si", "Si"], "Ti_atom_farthest_off_a_site": {"neighbours_A": {"Si": [2.47, 2.61, 2.63, 2.64, 2.65, 2.85, 2.86], "Ti": [2.56, 2.58, 2.61, 2.93, 2.97]}, "next_atom_beyond_those_A": 3.4, "Voronoi_volume_A3": 13.6, "from_the_nearest_Ti_site_A": 2.35, "Bader_charge_e": 0.97}, "host_atoms_well_off_their_sites": 3, "over_the_lowest_form_eV": {"r²SCAN": 0.49}}, {"form": "E", "antisites": ["Ti on Si"], "atoms_between_sites": ["Si", "Si"], "Ti_atom_farthest_off_a_site": {"neighbours_A": {"Si": [2.37, 2.48, 2.53, 2.66, 2.74], "Ti": [2.52, 2.58, 2.72, 2.79]}, "next_atom_beyond_those_A": 3.12, "Voronoi_volume_A3": 13.7, "from_the_nearest_Ti_site_A": 2.37}, "host_atoms_well_off_their_sites": 3, "over_the_lowest_form_eV": {"r²SCAN": 0.75}}, {"form": "F", "atoms_between_sites": ["Si", "Si", "Ti"], "Ti_atom_farthest_off_a_site": {"neighbours_A": {"Si": [2.38, 2.43, 2.6, 2.67, 2.74, 2.97], "Ti": [2.42, 2.6]}, "next_atom_beyond_those_A": 3.14, "Voronoi_volume_A3": 14.7, "from_the_nearest_Ti_site_A": 2.17}, "host_atoms_well_off_their_sites": 3, "over_the_lowest_form_eV": {"r²SCAN": 1.16}}], "main_hops": [{"hop": 1, "between_forms": ["A", "B"], "atoms_that_move_A": [["Ti", 1.14], ["Si", 1.06], ["Si", 1.06]], "Ti_at_the_top": {"neighbours_A": {"Si": [2.35, 2.41, 2.52, 2.77, 2.83], "Ti": [2.44, 2.68, 2.86, 2.95]}, "next_atom_beyond_those_A": 2.99, "Voronoi_volume_A3": 13.8, "Bader_charge_e": 0.94}, "top_over_its_two_ends_eV": {"r²SCAN": [0.53, 0.06]}, "top_over_the_lowest_form_eV": {"r²SCAN": 0.53}}, {"hop": 2, "between_forms": ["E", "C"], "atoms_that_move_A": [["Si", 1.26], ["Si", 1.23], ["Si", 0.93]], "Si_at_the_top": {"neighbours_A": {"Si": [2.24, 2.28, 2.39, 2.68], "Ti": [2.44, 2.55, 2.61, 2.7]}, "next_atom_beyond_those_A": 2.98, "Voronoi_volume_A3": 12.9, "Bader_charge_e": -0.85}, "top_over_its_two_ends_eV": {"r²SCAN": [0.09, 0.37]}, "top_over_the_lowest_form_eV": {"r²SCAN": 0.84}}, {"hop": 3, "between_forms": ["B", "C"], "atoms_that_move_A": [["Si", 1.98], ["Si", 1.62], ["Si", 1.29], ["Si", 0.99], ["Ti", 0.95]], "Si_at_the_top": {"neighbours_A": {"Si": [2.21, 2.24, 2.29, 2.32], "Ti": [2.52, 2.55, 2.59, 2.83]}, "next_atom_beyond_those_A": 3.37, "Voronoi_volume_A3": 12.3, "Bader_charge_e": -0.99}, "top_over_its_two_ends_eV": {"r²SCAN": [0.58, 0.57]}, "top_over_the_lowest_form_eV": {"r²SCAN": 1.04}}, {"hop": 4, "between_forms": ["A", "E"], "atoms_that_move_A": [["Si", 1.9], ["Ti", 1.16], ["Si", 1.13], ["Si", 1.01]], "Si_at_the_top": {"neighbours_A": {"Si": [2.24, 2.33, 2.58], "Ti": [2.42, 2.42, 2.54, 2.78]}, "next_atom_beyond_those_A": 2.95, "Voronoi_volume_A3": 13.3}, "top_over_its_two_ends_eV": {"r²SCAN": [1.08, 0.33]}, "top_over_the_lowest_form_eV": {"r²SCAN": 1.08}}], "lowest_route_in_any_direction": {"hops_in_a_repeat": 8, "repeat_A": 4.88, "highest_hop": 4, "migration_barrier_eV": {"r²SCAN": 1.08, "PBEsol": 1.09, "RPBE": 0.95}}}], "at_the_interface": [{"defect": "the Ti interstitial", "searched": {"PET-MAD": {"starts": 221, "forms": 53, "paths": 1566}, "r²SCAN": {"forms": 15, "paths": 9, "further_tops_looked_at": 4}}, "forms": [{"form": "A", "antisites": ["Ti on Si"], "atoms_between_sites": ["Si", "Si", "Si"], "Ti_atom_farthest_off_a_site": {"height_A": -1.04, "neighbours_A": {"Ru": [2.55, 2.67, 2.7], "Si": [2.63, 2.65, 2.74, 2.76, 2.83, 2.94], "Ti": [2.69, 2.79, 2.79, 2.96]}, "next_atom_beyond_those_A": 3.71, "Voronoi_volume_A3": 14.1, "from_the_nearest_Ti_site_A": 2.59, "Bader_charge_e": 1.2}, "host_atoms_well_off_their_sites": 3, "over_the_lowest_form_eV": {"r²SCAN": 0.0}}, {"form": "B", "antisites": ["Ti on Si"], "atoms_between_sites": ["Si", "Si"], "Ti_atom_farthest_off_a_site": {"height_A": -3.04, "neighbours_A": {"Si": [2.37, 2.42, 2.47, 2.8, 2.82, 2.83, 2.84], "Ti": [2.46, 2.74, 2.82, 2.85]}, "next_atom_beyond_those_A": 3.38, "Voronoi_volume_A3": 13.6, "from_the_nearest_Ti_site_A": 2.25}, "host_atoms_well_off_their_sites": 3, "over_the_lowest_form_eV": {"r²SCAN": 0.07}}, {"form": "C", "atoms_between_sites": ["Si", "Si", "Si", "Si", "Ti"], "Ti_atom_farthest_off_a_site": {"height_A": -3.11, "neighbours_A": {"Si": [2.51, 2.56, 2.56, 2.62, 2.63, 2.67, 2.85], "Ti": [2.56, 2.68, 2.83, 3.09]}, "next_atom_beyond_those_A": 3.18, "Voronoi_volume_A3": 14.2, "from_the_nearest_Ti_site_A": 2.37, "Bader_charge_e": 1.06}, "host_atoms_well_off_their_sites": 5, "over_the_lowest_form_eV": {"r²SCAN": 0.15}}, {"form": "D", "antisites": ["Ti on Si"], "atoms_between_sites": ["Si", "Si"], "Ti_atom_farthest_off_a_site": {"height_A": -1.02, "neighbours_A": {"Ru": [2.57, 2.62, 2.71], "Si": [2.6, 2.63, 2.69, 2.72, 2.85], "Ti": [2.7, 2.75, 2.81, 2.92]}, "next_atom_beyond_those_A": 3.38, "Voronoi_volume_A3": 14.0, "from_the_nearest_Ti_site_A": 2.6, "Bader_charge_e": 1.18}, "host_atoms_well_off_their_sites": 3, "over_the_lowest_form_eV": {"r²SCAN": 0.16}}, {"form": "E", "antisites": ["Ti on Si"], "atoms_between_sites": ["Si"], "Ti_atom_farthest_off_a_site": {"height_A": -1.1, "neighbours_A": {"Si": [2.49, 2.56, 2.59, 2.66, 2.81], "Ru": [2.56, 2.72, 2.82], "Ti": [2.62, 2.66, 2.8, 3.05]}, "next_atom_beyond_those_A": 3.54, "Voronoi_volume_A3": 13.6, "from_the_nearest_Ti_site_A": 2.54}, "host_atoms_well_off_their_sites": 2, "over_the_lowest_form_eV": {"r²SCAN": 0.17}}, {"form": "F", "antisites": ["Ti on Si"], "atoms_between_sites": ["Si", "Si"], "Ti_atom_farthest_off_a_site": {"height_A": -3.13, "neighbours_A": {"Si": [2.37, 2.4, 2.53, 2.67, 2.71, 2.84, 2.94], "Ti": [2.47, 2.73, 2.73, 2.91]}, "next_atom_beyond_those_A": 3.49, "Voronoi_volume_A3": 13.5, "from_the_nearest_Ti_site_A": 2.35, "Bader_charge_e": 0.97}, "host_atoms_well_off_their_sites": 3, "over_the_lowest_form_eV": {"r²SCAN": 0.18}}, {"form": "G", "atoms_between_sites": ["Si", "Si", "Ti"], "Ti_atom_farthest_off_a_site": {"height_A": -4.31, "neighbours_A": {"Si": [2.39, 2.4, 2.64, 2.64, 2.7, 2.7], "Ti": [2.5, 2.53]}, "next_atom_beyond_those_A": 3.3, "Voronoi_volume_A3": 14.0, "from_the_nearest_Ti_site_A": 2.33, "Bader_charge_e": 0.91}, "host_atoms_well_off_their_sites": 3, "over_the_lowest_form_eV": {"r²SCAN": 0.21}}, {"form": "H", "atoms_between_sites": ["Si", "Si", "Ti"], "Ti_atom_farthest_off_a_site": {"height_A": -4.25, "neighbours_A": {"Si": [2.4, 2.41, 2.64, 2.64, 2.69, 2.72], "Ti": [2.51, 2.53]}, "next_atom_beyond_those_A": 3.31, "Voronoi_volume_A3": 14.1, "from_the_nearest_Ti_site_A": 2.31, "Bader_charge_e": 0.92}, "host_atoms_well_off_their_sites": 3, "over_the_lowest_form_eV": {"r²SCAN": 0.35}}, {"form": "I", "atoms_between_sites": ["Si", "Si", "Si", "Si", "Ti"], "Ti_atom_farthest_off_a_site": {"height_A": -3.11, "neighbours_A": {"Si": [2.49, 2.51, 2.57, 2.62, 2.63, 2.7, 2.81], "Ti": [2.55, 2.67, 2.81]}, "next_atom_beyond_those_A": 3.14, "Voronoi_volume_A3": 14.1, "from_the_nearest_Ti_site_A": 2.33, "Bader_charge_e": 1.05}, "host_atoms_well_off_their_sites": 5, "over_the_lowest_form_eV": {"r²SCAN": 0.39}}, {"form": "J", "atoms_between_sites": ["Si", "Si", "Ti"], "Ti_atom_farthest_off_a_site": {"height_A": -3.12, "neighbours_A": {"Si": [2.36, 2.38, 2.53, 2.68, 2.75, 2.82, 2.96], "Ti": [2.46, 2.7, 2.73, 2.96]}, "next_atom_beyond_those_A": 3.56, "Voronoi_volume_A3": 13.5, "from_the_nearest_Ti_site_A": 2.31, "Bader_charge_e": 0.94}, "host_atoms_well_off_their_sites": 3, "over_the_lowest_form_eV": {"r²SCAN": 0.63}}], "main_hops": [{"hop": 1, "between_forms": ["F", "H"], "atoms_that_move_A": [["Ti", 1.28], ["Si", 1.17], ["Si", 1.11]], "Ti_at_the_top": {"height_A": -3.68, "neighbours_A": {"Si": [2.38, 2.42, 2.55, 2.73, 2.82, 2.9], "Ti": [2.48, 2.61, 2.92]}, "next_atom_beyond_those_A": 3.04, "Voronoi_volume_A3": 14.1, "Bader_charge_e": 0.93}, "top_over_its_two_ends_eV": {"r²SCAN": [0.46, 0.29]}, "top_over_the_lowest_form_eV": {"r²SCAN": 0.64}}, {"hop": 2, "between_forms": ["J", "G"], "atoms_that_move_A": [["Ti", 1.39], ["Si", 1.2], ["Si", 1.16]], "Ti_at_the_top": {"height_A": -3.56, "neighbours_A": {"Si": [2.36, 2.41, 2.51, 2.75, 2.83], "Ti": [2.46, 2.65, 2.82, 2.98]}, "next_atom_beyond_those_A": 3.03, "Voronoi_volume_A3": 13.9, "Bader_charge_e": 0.91}, "top_over_its_two_ends_eV": {"r²SCAN": [0.33, 0.74]}, "top_over_the_lowest_form_eV": {"r²SCAN": 0.95}}, {"hop": 3, "between_forms": ["J", "F"], "atoms_that_move_A": [["Si", 1.69], ["Si", 1.61], ["Si", 1.41], ["Si", 1.39], ["Ti", 1.22]], "Si_at_the_top": {"height_A": -2.73, "neighbours_A": {"Si": [2.25, 2.4, 2.45], "Ti": [2.39, 2.45, 2.56, 2.61, 2.61]}, "next_atom_beyond_those_A": 3.09, "Voronoi_volume_A3": 12.8, "Bader_charge_e": -0.84}, "top_over_its_two_ends_eV": {"r²SCAN": [0.33, 0.78]}, "top_over_the_lowest_form_eV": {"r²SCAN": 0.96}}, {"hop": 4, "between_forms": ["H", "G"], "atoms_that_move_A": [["Ti", 2.32], ["Si", 1.2], ["Si", 1.19], ["Si", 1.14], ["Si", 1.11]], "Ti_at_the_top": {"height_A": -5.08, "neighbours_A": {"Si": [2.34, 2.34, 2.5, 2.51, 2.83, 2.83], "Ti": [2.55, 2.55, 3.0, 3.01]}, "next_atom_beyond_those_A": 3.35, "Voronoi_volume_A3": 13.9, "Bader_charge_e": 0.95}, "top_over_its_two_ends_eV": {"r²SCAN": [1.57, 1.71]}, "top_over_the_lowest_form_eV": {"r²SCAN": 1.92}}], "lowest_route_along_[110]": {"hops_in_a_repeat": 4, "repeat_A": {"[110]": 2.36, "the normal to [110]": 4.13}, "highest_hop": 4, "migration_barrier_eV": {"r²SCAN": 1.92, "PBEsol": 1.84, "RPBE": 1.76}}, "lowest_route_along_the_normal_to_[110]": {"hops_in_a_repeat": 4, "repeat_A": {"[110]": 2.36, "the normal to [110]": 4.13}, "highest_hop": 4, "migration_barrier_eV": {"r²SCAN": 1.92, "PBEsol": 1.84, "RPBE": 1.76}}}], "result": {"in the perfect crystal": {"migration_barrier_eV": {"r²SCAN": 1.08, "PBEsol": 1.09, "RPBE": 0.95}}, "along [110]": {"migration_barrier_eV": {"r²SCAN": 1.92, "PBEsol": 1.84, "RPBE": 1.76}}, "along the normal to [110]": {"migration_barrier_eV": {"r²SCAN": 1.92, "PBEsol": 1.84, "RPBE": 1.76}}, "segregation_energy_eV_negative_if_bound": {"r²SCAN": -0.38, "PBEsol": -0.28, "RPBE": -0.33}, "easiest_top_over_the_lowest_state_in_the_perfect_crystal_eV": {"r²SCAN": 1.54, "PBEsol": 1.56, "RPBE": 1.43}, "easiest_direction_less_the_perfect_crystal_eV": {"r²SCAN": 0.84, "PBEsol": 0.75, "RPBE": 0.81}, "agreement": "The methods agree on the sign. In r²SCAN, PBEsol and RPBE the migration barrier is higher along the interface. They span 0.09 eV, or 11% of the largest.", "with_the_segregation_energy_counted": {"about": "That difference plus the segregation energy is the change in the activation energy of the flux that this defect carries, while it's dilute and in equilibrium with the perfect crystal. A strongly bound one soon fills its sites, and then gains less. Another defect may carry more.", "easiest_direction_less_the_perfect_crystal_eV": {"r²SCAN": 0.46, "PBEsol": 0.47, "RPBE": 0.48}, "agreement": "The methods agree on the sign. In r²SCAN, PBEsol and RPBE that flux has a higher activation energy along the interface. They span 0.02 eV, or 4% of the largest."}, "log10_rates": {"about": "The common logarithm of (kT/h) exp(−E/kT), per second, with that migration barrier as E. The prefactor is assumed, and entropies and correlation are left out, so it may be off by a few powers of ten. It's for a defect that is already there.", "at_100_C": {"easiest direction": {"r²SCAN": -13.0, "PBEsol": -12.0, "RPBE": -10.9, "spread": 2.1}, "perfect crystal": {"r²SCAN": -1.7, "PBEsol": -1.8, "RPBE": 0.1, "spread": 1.9}}, "at_400_C": {"easiest direction": {"r²SCAN": -1.2, "PBEsol": -0.6, "RPBE": -0.0, "spread": 1.2}, "perfect crystal": {"r²SCAN": 5.1, "PBEsol": 5.0, "RPBE": 6.0, "spread": 1.0}}}}, "structures": {"of": "the Ti interstitial, at the interface, relaxed in r²SCAN", "cell_A": [[9.5153, 0.0, 0.0], [4.7153, 8.2648, 0.0], [-1.969, -2.0813, 23.2306]], "interface_at_z_A": 11.62, "symbols": "Si Si Si Si Ru Ru Ru Ru Ru Ru Si Si Si Si Ru Ru Ru Ru Ru Ru Ti Ti Ti Ti Si Si Si Si Si Si Si Si Si Si Si Si Si Si Si Si Si Si Si Si Si Si Si Si Ru Ru Ru Ru Ru Ru Ru Ru Ru Ru Ru Ru Ru Ru Ru Ru Ru Ru Si Si Si Si Si Si Si Si Si Si Si Si Si Si Si Si Si Si Si Si Si Si Si Si Ru Ru Ru Ru Ru Ru Ru Ru Ru Ru Ru Ru Ru Ru Ru Ru Ru Ru Ti Ti Ti Ti Ti Ti Ti Ti Ti Ti Ti Ti Ti Ti Ti Ti Ti Ti Ti Ti Ti Ti Ti Ti Ti", "lowest_form_A": [[4.1, -1.3, 20.88], [6.51, -0.01, 20.89], [-0.66, -1.3, 20.88], [1.76, -0.01, 20.89], [0.09, -2.74, 18.99], [4.83, 0.02, 18.95], [4.85, -2.74, 18.99], [2.44, -1.38, 18.91], [2.47, -4.11, 18.95], [7.2, -1.38, 18.91], [11.22, 2.83, 20.88], [13.63, 4.13, 20.89], [6.46, 2.83, 20.88], [8.87, 4.13, 20.89], [7.21, 1.39, 18.99], [11.94, 4.15, 18.95], [11.97, 1.39, 18.99], [9.56, 2.75, 18.91], [9.59, 0.02, 18.95], [14.32, 2.75, 18.91], [4.13, 1.4, 21.06], [1.77, -2.74, 21.06], [11.24, 5.53, 21.06], [8.88, 1.4, 21.06], [5.34, -1.98, 23.13], [5.43, 0.78, 23.11], [0.58, -1.98, 23.13], [3.07, -3.35, 23.12], [7.42, -1.26, 2.0], [2.61, -4.05, 1.99], [2.68, -1.25, 2.0], [4.96, 0.09, 2.0], [6.16, 2.17, 4.12], [1.46, -3.36, 4.12], [3.8, -1.98, 4.12], [3.85, 0.8, 4.14], [6.2, 0.84, 6.21], [1.7, -1.96, 6.12], [3.92, -3.35, 6.24], [6.14, -1.96, 6.24], [7.18, 0.13, 8.28], [0.28, -2.75, 7.72], [2.56, 0.03, 8.39], [5.09, -1.31, 8.46], [9.21, -0.83, 8.8], [2.51, -3.98, 10.76], [2.51, -1.34, 10.66], [4.83, 0.07, 10.76], [-0.73, -1.39, 12.66], [3.99, 1.37, 12.71], [4.04, -1.37, 12.63], [1.67, 0.02, 12.6], [1.62, -2.73, 12.65], [6.41, 0.04, 12.68], [0.07, -2.75, 14.75], [4.82, 0.01, 14.78], [4.83, -2.74, 14.74], [2.45, -1.37, 14.76], [2.47, -4.11, 14.76], [7.21, -1.36, 14.76], [-0.72, -1.37, 16.82], [4.01, 1.39, 16.85], [4.04, -1.37, 16.82], [1.66, 0.01, 16.82], [1.66, -2.75, 16.84], [6.42, 0.01, 16.83], [12.45, 2.15, 23.12], [12.54, 4.91, 23.11], [7.7, 2.15, 23.13], [10.18, 0.78, 23.12], [14.55, 2.88, 1.99], [9.72, 0.08, 1.98], [9.79, 2.87, 2.0], [12.07, 4.22, 2.0], [13.29, 6.3, 4.1], [8.6, 0.77, 4.11], [10.9, 2.13, 4.12], [10.95, 4.92, 4.12], [13.07, 4.9, 6.07], [8.57, 2.08, 6.18], [11.02, 0.8, 6.26], [13.29, 2.14, 6.29], [15.15, 3.66, 8.91], [7.69, 2.84, 8.26], [9.76, 4.19, 8.4], [12.18, 2.9, 8.42], [14.3, 2.69, 10.84], [9.59, 0.18, 10.83], [9.7, 2.79, 10.68], [11.99, 4.34, 10.66], [6.4, 2.76, 12.64], [11.13, 5.54, 12.68], [11.17, 2.78, 12.61], [8.79, 4.14, 12.61], [8.73, 1.41, 12.68], [13.52, 4.19, 12.6], [7.19, 1.4, 14.78], [11.94, 4.15, 14.76], [11.93, 1.4, 14.75], [9.57, 2.76, 14.76], [9.58, 0.02, 14.76], [14.31, 2.77, 14.76], [6.39, 2.77, 16.82], [11.13, 5.52, 16.85], [11.15, 2.76, 16.83], [8.77, 4.14, 16.82], [8.78, 1.38, 16.84], [13.53, 4.14, 16.82], [3.0, -0.6, 23.09], [0.65, -4.73, 23.09], [7.38, 1.48, 2.01], [5.02, -2.65, 2.01], [6.19, -0.59, 4.12], [1.43, -0.58, 4.11], [8.6, -0.61, 6.26], [3.86, -0.59, 6.29], [4.94, 1.36, 8.47], [2.74, -2.68, 8.44], [0.16, -2.7, 10.42], [4.81, -2.74, 10.51], [10.12, 3.54, 23.08], [7.76, -0.6, 23.08], [14.49, 5.61, 2.0], [12.14, 1.48, 2.02], [13.31, 3.5, 4.1], [8.56, 3.54, 4.11], [15.7, 3.55, 6.29], [10.92, 3.52, 6.26], [12.07, 5.59, 8.33], [9.82, 1.53, 8.42], [7.25, 1.6, 10.46], [12.01, 1.45, 10.47], [11.85, 7.07, 10.57]], "top_of_the_easiest_route_A": [[4.1, -1.3, 20.88], [6.51, -0.01, 20.89], [-0.66, -1.3, 20.88], [1.76, -0.01, 20.89], [0.09, -2.74, 18.99], [4.83, 0.02, 18.95], [4.85, -2.74, 18.99], [2.44, -1.38, 18.91], [2.47, -4.11, 18.95], [7.2, -1.38, 18.91], [11.22, 2.83, 20.88], [13.63, 4.13, 20.89], [6.46, 2.83, 20.88], [8.87, 4.13, 20.89], [7.21, 1.39, 18.99], [11.94, 4.15, 18.95], [11.97, 1.39, 18.99], [9.56, 2.75, 18.91], [9.59, 0.02, 18.95], [14.32, 2.75, 18.91], [4.13, 1.4, 21.06], [1.77, -2.74, 21.06], [11.24, 5.53, 21.06], [8.88, 1.4, 21.06], [5.33, -1.96, 23.13], [5.43, 0.79, 23.12], [0.58, -1.96, 23.13], [3.07, -3.33, 23.12], [7.4, -1.24, 2.01], [2.62, -4.04, 2.0], [2.63, -1.24, 2.0], [4.95, 0.1, 2.04], [6.14, 2.12, 4.14], [1.31, -3.5, 4.06], [3.9, -1.76, 4.03], [3.84, 0.89, 4.18], [6.22, 0.9, 6.32], [2.44, -2.38, 5.75], [4.12, -3.6, 6.56], [5.94, -1.64, 6.57], [7.32, 0.08, 8.5], [0.26, -1.06, 8.48], [2.56, 0.08, 8.44], [4.89, -1.16, 8.6], [7.3, -1.35, 10.68], [2.52, -4.01, 10.67], [2.52, -1.35, 10.68], [4.87, 0.14, 10.75], [-0.71, -1.38, 12.6], [4.0, 1.39, 12.69], [4.04, -1.37, 12.63], [1.66, 0.01, 12.58], [1.65, -2.75, 12.65], [6.42, 0.01, 12.6], [0.08, -2.75, 14.73], [4.83, 0.01, 14.76], [4.83, -2.75, 14.74], [2.45, -1.38, 14.75], [2.47, -4.12, 14.76], [7.21, -1.38, 14.76], [-0.72, -1.37, 16.82], [4.02, 1.38, 16.84], [4.04, -1.38, 16.82], [1.66, 0.0, 16.82], [1.66, -2.75, 16.84], [6.42, 0.01, 16.82], [12.44, 2.15, 23.12], [12.55, 4.94, 23.11], [7.69, 2.15, 23.14], [10.18, 0.78, 23.12], [14.54, 2.89, 2.02], [9.7, 0.1, 2.01], [9.78, 2.88, 2.04], [12.1, 4.22, 2.0], [13.42, 6.48, 4.06], [8.6, 0.86, 4.14], [10.9, 2.1, 4.18], [10.83, 4.75, 4.03], [12.3, 5.36, 5.76], [8.52, 2.1, 6.32], [10.95, 0.74, 6.33], [13.31, 2.24, 6.34], [14.49, 4.02, 8.46], [7.42, 2.89, 8.5], [9.84, 4.12, 8.6], [12.17, 2.89, 8.46], [14.42, 2.79, 10.7], [9.63, 0.11, 10.7], [9.66, 2.76, 10.75], [12.0, 4.26, 10.68], [6.4, 2.76, 12.63], [11.13, 5.51, 12.67], [11.17, 2.76, 12.64], [8.77, 4.14, 12.58], [8.77, 1.37, 12.69], [13.53, 4.15, 12.57], [7.18, 1.38, 14.74], [11.95, 4.15, 14.76], [11.94, 1.38, 14.75], [9.57, 2.76, 14.76], [9.59, 0.0, 14.76], [14.32, 2.76, 14.76], [6.4, 2.76, 16.82], [11.13, 5.51, 16.84], [11.16, 2.76, 16.82], [8.77, 4.14, 16.82], [8.78, 1.38, 16.84], [13.54, 4.14, 16.82], [3.0, -0.59, 23.1], [0.64, -4.72, 23.09], [7.37, 1.49, 2.02], [5.01, -2.64, 2.0], [6.22, -0.59, 4.2], [1.44, -0.59, 4.17], [8.45, -0.47, 6.31], [3.84, -0.45, 6.32], [4.99, 1.45, 8.51], [2.6, -2.65, 8.43], [0.14, -2.65, 10.48], [4.9, -2.65, 10.56], [10.12, 3.55, 23.09], [7.76, -0.58, 23.1], [14.48, 5.62, 1.98], [12.12, 1.49, 2.03], [13.29, 3.57, 4.17], [8.51, 3.58, 4.21], [15.81, 3.46, 6.3], [10.9, 3.43, 6.32], [12.15, 5.62, 8.43], [9.75, 1.51, 8.51], [7.27, 1.48, 10.58], [12.02, 1.48, 10.54], [0.26, -2.63, 6.54]]}, "notes_on_the_results": {"doubts": ["For the Ti interstitial, at the interface: the host can rebuild around it into a structure that is 0.59 eV lower in r²SCAN, at the relaxations' settings. That was set aside, so its forms here are only metastable, and a route through rebuilt ones might have a lower top.", "For the Ti interstitial, at the interface: its lowest form has an atom on another element's site, and might come apart.", "For the Ti interstitial, at the interface: its route along [110] passes a form with an atom on another element's site, and such routes weren't sought systematically.", "For the Ti interstitial, at the interface: its route along the normal to [110] passes a form with an atom on another element's site, and such routes weren't sought systematically.", "For the Ti interstitial, in the perfect crystal: its route in any direction passes a form with an atom on another element's site, and such routes weren't sought systematically."]}, "run_times": ["search for forms and paths on the learned potential PET-MAD, 2 runs (133 atoms): 1,510 to 4,451 s each on 16 vCPUs (Intel Xeon).", "r²SCAN relaxations of forms, paths and saddles in the DFT code, 39 runs (97 to 133 atoms): 42 to 3,339 s each on 8 vCPUs (AMD EPYC, Intel Xeon).", "search for forms and paths on the learned potential PET-MAD, 17 runs (97 to 133 atoms): 2 to 2,618 s each on 8 vCPUs (AMD EPYC).", "r²SCAN single point, with a search for lower electronic states, in the DFT code, 7 runs (133 atoms): 673 to 2,961 s each on 16 vCPUs (Intel Xeon, Intel Xeon 6975P-C).", "r²SCAN single point, with a search for lower electronic states, in the DFT code, 9 runs (133 to 385 atoms): 41 to 77 s each on one H100.", "PBEsol stresses of the perfect crystal, for its lattice, in the DFT code (6 atoms): 76 s on 16 vCPUs (AMD EPYC).", "PBEsol single point, with a search for lower electronic states, in the DFT code (133 atoms): 300 s on 16 vCPUs (Intel Xeon 6975P-C).", "PBEsol single point, with a search for lower electronic states, in the DFT code (133 atoms): 25 s on one H100.", "RPBE stresses of the perfect crystal, for its lattice, in the DFT code (6 atoms): 59 s on 16 vCPUs (AMD EPYC).", "RPBE single point, with a search for lower electronic states, in the DFT code (133 atoms): 337 s on 16 vCPUs (Intel Xeon 6975P-C).", "RPBE single point, with a search for lower electronic states, in the DFT code (133 atoms): 20 s on one H100.", "r²SCAN single point, with a search for lower electronic states, in the DFT code (132 atoms): 91 s on one H200.", "PBEsol single point, with a search for lower electronic states, in the DFT code (132 atoms): 19 s on one H200.", "RPBE single point, with a search for lower electronic states, in the DFT code (132 atoms): 17 s on one H200.", "r²SCAN single point, with a search for lower electronic states, in the DFT code, 13 runs (96 to 97 atoms): 278 to 1,063 s each on 8 vCPUs (AMD EPYC, Intel Xeon).", "PBEsol single point, with a search for lower electronic states, in the DFT code, 4 runs (96 to 97 atoms): 133 to 563 s each on 8 vCPUs (AMD EPYC, Intel Xeon).", "RPBE single point, with a search for lower electronic states, in the DFT code, 4 runs (96 to 97 atoms): 165 to 415 s each on 8 vCPUs (AMD EPYC, Intel Xeon).", "r²SCAN relaxation (97 atoms): 70 s on 8 vCPUs (AMD EPYC).", "r²SCAN relaxation (385 atoms): 18 s on one H100."]}